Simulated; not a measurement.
{"formula": "GaNb3(PO4)6", "space_group": "R3", "property": "effective masses", "method": {"name": "r²SCAN without spin–orbit coupling or phonons, as the bare bands' conductivity masses, averaged over each edge's carriers at 300 K", "program": "The DFT code and BoltzTraP2 26.3.1"}, "notes": ["A carrier's mass is the harmonic mean over directions.", "The distance to the next band is the least at one k-point, among the states within 0.1 eV of the edge.", "Coordinates of k are in the reciprocal axes of the conventional cell.", "The remaining notes are on the crystal's structure and ground state.", "In a wide-gap oxide of Ti, V, Nb, Ta, Mo or W, the gap in r²SCAN is typically 0 to 15% below the measured edge of absorption, by our tests."], "caution": "Some of these results are doubtful; see the notes after them.", "structure": {"cell": {"a": 8.607, "c": 22.185}, "sites": [["Ga", "3a", 0, 0, 0.0011], ["Nb", "3a", 0, 0, 0.2181], ["Nb", "3a", 0, 0, 0.4997], ["Nb", "3a", 0, 0, 0.7156], ["P", "9b", 0.0045, 0.726, 0.1054], ["P", "9b", 0.0101, 0.2917, 0.6089], ["O", "9b", 0.0127, 0.1936, 0.2665], ["O", "9b", 0.0191, 0.1938, 0.552], ["O", "9b", 0.0463, 0.8364, 0.7629], ["O", "9b", 0.0541, 0.8468, 0.052], ["O", "9b", 0.1551, 0.682, 0.117], ["O", "9b", 0.1614, 0.6882, 0.8304], ["O", "9b", 0.1718, 0.465, 0.3292], ["O", "9b", 0.182, 0.4631, 0.6169]], "relaxed_in": "r²SCAN", "starting_structure": "a guess, made by putting other elements into another crystal's structure, and relaxing or resizing it with learned potentials"}, "values": {"electron_mass_mₑ": 6.6, "electron_masses_by_direction_mₑ": {"in the ab plane": 6.6, "along c": 6.6}, "electron_density_of_states_mass_mₑ": 6.8, "effective_density_of_conduction_states_at_300_K_per_cm3": 4.4e+20, "conduction_bottom_at": "zone-boundary point k = (0, 0, 1.5)", "distance_to_the_next_conduction_band_eV": 0.0, "hole_mass_mₑ": 10, "hole_masses_by_direction_mₑ": {"in the ab plane": 11, "along c": 8.7}, "hole_density_of_states_mass_mₑ": 15, "effective_density_of_valence_states_at_300_K_per_cm3": 1.5e+21, "valence_top_at": "near k = (0, 0.13, 0.27)", "distance_to_the_next_valence_band_eV": 0.0}, "ground_state": {"method": "r²SCAN", "program": "dft", "energy_above_hull_meV_per_atom": 0, "magnetic_order": "none"}, "notes_on_the_results": {"on_the_method": {"known_error": "We have no test on bands as narrow as its electrons' and holes', whose masses depend strongly on the functional, and whose real carriers often hop as small polarons."}}, "run_times": {"this_property": ["r²SCAN single point with band energies, 5 runs (34 atoms, 25 k-points): from 20 s (bands at 23 k-points) to 2.0 min (bands at 320 k-points) on 16 vCPUs (AMD EPYC), summing to 6.0 min.", "r²SCAN single point with band energies (34 atoms, 25 k-points, bands at 1 k-point): 16 s on 4 vCPUs (AMD EPYC).", "BoltzTraP2, band interpolation and Boltzmann transport (34 atoms, 13 bands, 229 irreducible k-points): 6 s on 4 vCPUs (AMD EPYC).", "Together these used 98 vCPU-minutes."]}}